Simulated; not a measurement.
{"formula": "Mg2PdO4", "space_group": "Cmmm", "property": "effective masses", "method": {"name": "r²SCAN without spin–orbit coupling or phonons, as the bare bands' conductivity masses, averaged over each edge's carriers at 300 K", "program": "The DFT code and BoltzTraP2 26.3.1", "known_error": "We have no test on the edges of a gap that may lie between d levels, whose masses depend strongly on the functional."}, "notes": ["A carrier's mass is the harmonic mean over directions.", "The distance to the next band is the least at one k-point, among the states within 0.1 eV of the edge.", "Coordinates of k are in the reciprocal axes of the conventional cell.", "The remaining notes are on the crystal's structure and ground state.", "In our tests on compounds of Rh, Ir, Pd, Pt or Au with oxygen or a halogen, the gap in r²SCAN was typically 30 to 50% narrower than HSE06's, which may itself be too wide."], "caution": "Some of these results are doubtful; see the notes after them.", "values": {"electron_mass_mₑ": 0.99, "electron_masses_by_direction_mₑ": {"along c": 0.82, "along b": 1.1, "along a": 1.1}, "electron_density_of_states_mass_mₑ": 2.3, "effective_density_of_conduction_states_at_300_K_per_cm3": 9e+19, "conduction_bottom_at": "zone-boundary point k = (0, 1, 0)", "distance_to_the_next_conduction_band_eV": 0.9, "hole_mass_mₑ": 2.0, "hole_masses_by_direction_mₑ": {"along a": 1.8, "along b": 1.8, "along c": 2.7}, "hole_density_of_states_mass_mₑ": 2.0, "effective_density_of_valence_states_at_300_K_per_cm3": 7.1e+19, "valence_top_at": "zone-boundary point k = (0, 1, 0)", "distance_to_the_next_valence_band_eV": 0.4}, "structure": {"cell": {"a": 5.951, "b": 8.487, "c": 3.001}, "sites": [["Mg", "4e", 0.25, 0.25, 0], ["Pd", "2c", 0.5, 0, 0.5], ["O", "4g", 0.2777, 0, 0], ["O", "4j", 0, 0.2635, 0.5]], "relaxed_in": "r²SCAN", "starting_structure": "a guess, made by putting other elements into another crystal's structure, and relaxing or resizing it with learned potentials"}, "ground_state": {"method": "r²SCAN", "program": "dft", "energy_above_hull_meV_per_atom": 0, "magnetic_order": "none"}, "notes_on_the_results": {"notes": ["The gap of these bands, 1.99 eV, is well under HSE06's with spin–orbit coupling, 3.41, so their edges may be other states than the real ones, or have other shapes."]}, "run_times": {"this_property": ["r²SCAN single point with band energies, 5 runs (7 atoms, 120 k-points): from 9 s (bands at 126 k-points) to 12 s (bands at 320 k-points) on 4 vCPUs (AMD EPYC), summing to 51 s.", "BoltzTraP2, band interpolation and Boltzmann transport (7 atoms, 3 bands, 635 irreducible k-points): 13 s on 4 vCPUs (AMD EPYC).", "Together these used 4.3 vCPU-minutes."]}}